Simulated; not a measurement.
{"reaction": "Hf(N(CH3)2)3Cp + C6H5OH → Hf(OC6H5)(N(CH3)2)3 + CpH", "site": "C6H5OH stands for a phenolic hydroxyl. The surface is an oxidised carbon mask, or a resist.", "what": "Exchange. It breaks Hf–C and H–O, and makes Hf–O and H–C.", "abbreviations": {"CpH": "cyclopentadiene, C5H6", "Cp": "cyclopentadienyl, C5H5"}, "about": "In area-selective deposition, unwanted growth often starts at a few sites or flaws of the surface that should stay bare. This is one first reaction at such a site, of a precursor, a fragment of one, an inhibitor, a co-reactant or a by-product. The second reactant is a small molecule that stands for one site of a surface, and its other groups only cap the bonds that would go on into the solid. It's free in the gas, so it lacks the solid's stiffness, crowding and neighbouring sites, and a cap that bends round and binds can set a value or a trend. Each molecule is taken as a monomer, though some dimerise, as many of Al's do. The entropies and rates are those of two free molecules, so they don't give a chance of sticking to a surface. The reaction was listed by rule, so the same pair may react faster in another way, and its molecules may never have been made. A complex may be held by a cap, and needn't be the lowest. Formulas show which atoms were joined at the start, and no multiple bonds.", "method": {"program": "PySCF 2.15.1, in Gaussian basis sets with density fitting. Elements beyond Kr have scalar-relativistic core potentials, and lighter ones no relativity.", "search": "The learned potential OrbMol-v2 searched each molecule's shapes, conformers and spins. It sought the path from random guesses with the bonds half made, and by drawing the free molecules together, and followed each saddle down on both sides. Isomers of one complex are taken to interconvert freely.", "structures": "The lowest few forms of each molecule and the lowest path's saddles were relaxed in ωB97X-D3(BJ), in def2-TZVP with def2-SVP on C and H. So were that path's intermediates, and the reactants' complex and the deepest one where the potential binds them by over 34 kJ/mol, in one whole spin. That functional also gave the harmonic vibrations (by finite differences), the dipoles, the Mayer bond orders and the Hirshfeld charges, whose free atoms are spherical, spin-restricted Hartree–Fock ones.", "energies": "Single points on those structures in def2-TZVPD, with no counterpoise correction. ωB97M-V is the main method, and each molecule has the spin that is lowest in it. Open shells are unrestricted, and so is a singlet saddle, pair's complex or molecule with a partly filled d shell, where ωB97X-D3(BJ) finds that lower. Those states were tested for stability only in that functional, from which the others start. The d⁰ molecules of Cr, Ru and Os were tested too, unless a doubt says otherwise, but are taken as open shells only where all four functionals prefer that by 8 kJ/mol or more, since exact exchange favours it. Other singlet molecules are restricted and untested. r²SCAN has no exact exchange, and usually puts barriers too low. Spin–orbit coupling is left out, but for the levels of free O, OH and halogen atoms, which are from separate first-order PBE0 runs in our DFT code.", "thermal_terms": "Ideal gases at 1 bar, of rigid rotors with unscaled harmonic vibrations, each in one conformer. The entropy of modes under about 100 cm⁻¹ is damped by Grimme's formula. All the methods share these terms.", "rates": "Transition-state theory from the free reactants over each saddle, with Eckart's tunnelling. That is in series with their meeting, as hard spheres 5 Å across, and with the products' parting, by detailed balance with such a meeting (or for a single product, with its falling apart at kT/h). They're forward rates, in the limit of high pressure, with any complex in a steady state. An error of 10 kJ/mol changes one eightfold at 300 °C. The shared entropies' error can be tenfold too, and isn't in the spread."}, "known_errors": ["Against measurements on small molecules, ωB97M-V missed three of our five marks. Its reaction enthalpies are off by 7 kJ/mol on average (8%) in 27 cases with no transition metal, which passed, and by 20 (24%) in 14 with one, which missed. Its 16 rates of abstraction are off threefold on average, which passed. Its 12 other rates are off twentyfold, and their changes between like cases by 106%, which missed. The worst are its only two of transition metals: Ti(NMe2)4 with NH3 is ten million times too slow, for no known reason, and Fe(CO)4 with H2, which changes spin, 20,000 times too fast. Its 20 activation energies are off by 7 kJ/mol (42%), which missed. In that order CCSD(T), which lacks that Ti case, is off by 6%, 16%, elevenfold, eightfold and 21%. Four more cases have no calculated rate. Nearly all the rates are of silanes and germanes, and none is of Mo, W, Ru, Rh or Ir, nor of an exchange between centres, a silylation, an addition to an oxo or a transfer of O.", "In 47 random cases with a rate, most of them small, a separate search from other random starts gave one over ten times higher in 1 (2%), by 300,000 times, and over ten times lower in 2.", "DFT refines only the potential's lowest saddle for a stage, unless that fails. ", "No site's model was checked against a measurement on a surface. So a small difference between two sites may be chance."], "molecules": {"Hf(N(CH3)2)3Cp": {"spin": "singlet", "reacting_bonds": ["Hf–C 2.51 Å, order 0.35; summed over that group's 5 donor atoms, 1.60"], "charges_e": ["Hf +0.63"], "dipole_D": 0.23, "symmetry_number": 1}, "C6H5OH": {"spin": "singlet", "reacting_bonds": ["H–O 0.96 Å, order 0.96"], "dipole_D": 1.35, "symmetry_number": 1}, "Hf(OC6H5)(N(CH3)2)3": {"spin": "singlet", "reacting_bonds": ["Hf–O 2.00 Å, order 0.91"], "charges_e": ["Hf +0.73"], "dipole_D": 1.75, "symmetry_number": 1}, "CpH": {"spin": "singlet", "reacting_bonds": ["H–C 1.11 Å, order 0.92"], "dipole_D": 0.49, "symmetry_number": 2}}, "reaction_enthalpy_at_298_K_kJ_mol": {"ωB97M-V": 4.6, "PW6B95-D3(BJ)": 9.6, "PBE0-D3(BJ)": 1.9, "r²SCAN-D4": -3.0, "range": "12.6 kJ/mol, of values near zero", "signs": "differ"}, "of_which_zero_point_kJ_mol": -6.4, "reaction_entropy_at_298_K_J_mol_K": 15.5, "ωB97M-V_reaction_free_energy_at_1_bar_kJ_mol": {"100 °C": -0.2, "200 °C": 0.0, "300 °C": 0.5, "400 °C": 1.2}, "paths": [{"whole_spin": "singlet", "tries": 224, "path": "The lowest found. A lower one may exist.", "stages": [{"saddle_between": "the reactants' complex and the products' complex, by descents on the potential, whose saddle is like this one", "imaginary_mode_cm-1": "1069i", "enthalpy_over_the_free_reactants_at_298_K_kJ_mol": {"ωB97M-V": 47.0, "PW6B95-D3(BJ)": 51.9, "PBE0-D3(BJ)": 40.9, "r²SCAN-D4": 27.7, "range": "24.2 kJ/mol, 58% of their mean size", "signs": "agree"}, "of_which_zero_point_kJ_mol": -11.1, "entropy_at_298_K_J_mol_K": -196.8, "parting": ["Hf–C 2.64 Å, order 0.31; summed over that group's 5 donor atoms, 0.77", "H–O 1.33 Å, order 0.29"], "forming": ["Hf–O 2.18 Å, order 0.48", "H–C 1.32 Å, order 0.57"], "charge_on_the_first_reactants_atoms_e": 0.06, "structure_Å": "Hf 0.00 0.00 0.00; C 1.98 -1.51 1.92; H 2.02 -1.21 2.99; H 1.18 -2.25 1.80; H 2.94 -2.01 1.69; N 1.75 -0.38 1.04; C 2.82 0.59 1.15; H 2.66 1.43 0.46; H 3.81 0.15 0.90; H 2.91 1.01 2.18; C 2.18 0.34 -2.19; H 2.62 -0.43 -1.53; H 2.07 -0.09 -3.20; H 2.90 1.18 -2.26; N 0.90 0.79 -1.65; C 0.33 1.85 -2.47; H 0.16 1.52 -3.51; H -0.64 2.17 -2.06; H 0.99 2.73 -2.51; C -1.75 -2.53 0.18; H -1.57 -3.40 0.84; H -2.37 -2.87 -0.67; H -2.33 -1.79 0.75; N -0.50 -1.95 -0.27; C 0.32 -2.88 -1.02; H -0.20 -3.23 -1.94; H 0.58 -3.78 -0.43; H 1.26 -2.40 -1.33; C -1.35 2.68 1.35; H -1.23 3.62 0.81; C -0.32 1.88 1.83; H 0.74 2.13 1.83; C -0.92 0.71 2.46; H -0.37 -0.08 2.98; C -2.29 0.81 2.35; H -3.02 0.08 2.71; C -2.61 1.99 1.56; H -3.58 2.49 1.55; O -1.99 0.65 -0.58; H -2.50 1.36 0.42; C -2.86 0.05 -1.44; C -2.38 -0.54 -2.62; H -1.31 -0.50 -2.84; C -3.26 -1.19 -3.49; H -2.88 -1.65 -4.40; C -4.63 -1.25 -3.20; H -5.32 -1.75 -3.88; C -5.10 -0.65 -2.03; H -6.17 -0.69 -1.79; C -4.23 -0.01 -1.15; H -4.60 0.45 -0.23"}], "lowest_complexes_found": [{"what": "the reactants' complex", "enthalpy_over_the_free_reactants_at_298_K_kJ_mol": {"ωB97M-V": -45.4, "PW6B95-D3(BJ)": -41.3, "PBE0-D3(BJ)": -43.9, "r²SCAN-D4": -42.3, "range": "4.1 kJ/mol, 9% of their mean size", "signs": "agree"}, "entropy_at_298_K_J_mol_K": -187.2, "parting": ["Hf–C 2.51 Å, order 0.35; summed over that group's 5 donor atoms, 1.71", "H–O 0.99 Å, order 0.91"], "forming": ["Hf–O 3.95 Å, order 0.02", "H–C 2.96 Å, order 0.00"], "charge_on_the_first_reactants_atoms_e": 0.08}]}], "rates": {"°C": [100, 200, 300, 400], "log10_rate_constant_cm3_per_molecule_and_s": {"ωB97M-V": [-23.1, -21.7, -20.8, -20.1], "PW6B95-D3(BJ)": [-23.7, -22.3, -21.3, -20.5], "PBE0-D3(BJ)": [-22.2, -21.1, -20.3, -19.7], "r²SCAN-D4": [-20.4, -19.6, -19.0, -18.6], "range": [3.3, 2.7, 2.3, 1.9]}, "ωB97M-V_log10_chance_per_collision": [-13.5, -12.2, -11.3, -10.7], "ωB97M-V_limited_at_300_°C_by": "a saddle", "ωB97M-V_tunnelling_factor_at_the_highest_saddle": [2.2, 1.6, 1.4, 1.3]}, "run_times": ["search over shapes, conformers and spins, with the learned potential OrbMol-v2, 2 runs (38 to 40 atoms): 230 to 241 s each on 16 vCPUs (AMD EPYC).", "ωB97X-D3(BJ) relaxations and vibrations, and single points in four functionals, in PySCF (38 atoms): 7,710 s on 16 vCPUs (AMD EPYC).", "search over shapes, conformers and spins, with the learned potential OrbMol-v2, 2 runs (11 to 13 atoms): 20 to 37 s each on 4 vCPUs (AMD EPYC).", "ωB97X-D3(BJ) relaxations and vibrations, and single points in four functionals, in PySCF, 2 runs (11 to 13 atoms): 154 to 454 s each on 4 vCPUs (AMD EPYC, Intel Xeon).", "ωB97X-D3(BJ) relaxations and vibrations, and single points in four functionals, in PySCF (40 atoms): 6,329 s on 32 vCPUs (AMD EPYC).", "search for a reaction's path, with the learned potential OrbMol-v2 (51 atoms): 2,575 s on 16 vCPUs (Intel Xeon).", "ωB97X-D3(BJ) saddle search and vibrations, and single points in four functionals, in PySCF (51 atoms): 16,952 s on 32 vCPUs (AMD EPYC).", "ωB97X-D3(BJ) relaxation of a complex, its vibrations, and single points in four functionals, in PySCF (51 atoms): 16,349 s on 32 vCPUs (AMD EPYC).", "search for a reaction's path, with the learned potential OrbMol-v2 (51 atoms): 2,698 s on 32 vCPUs (AMD EPYC)."]}